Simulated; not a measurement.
{"formula": "HfPt7Ge2", "space_group": "I4/mmm", "property": "Bader charges", "method": {"name": "r²SCAN, with Bader's analysis of the density", "program": "our DFT code", "known_error": "In our tests on over 100 crystals, our DFT code's and VASP's mean charges of an element differed by 0.01 e in the median, and by about 0.3 e at most, in perchlorates, where our DFT code's match a calculation with all the electrons."}, "notes": ["Sites are numbered by element in the order of the structure's list, and are given only where an element's atoms differ by 0.05 e or more.", "A Bader charge is not an oxidation state: in a salt it's usually smaller, and in an alloy it also counts how the atoms share the space.", "Our own script averages the atoms' charges, and gives any maximum of the density on a bond between two like atoms of a non-metal or metalloid to those atoms.", "Electrons between the atoms, as in an electride, count as an atom's unless the density has a maximum there.", "The values leave out spin–orbit coupling."], "values": {"mean_charges_e": {"Hf": 2.03, "Pt": -0.52, "Ge": 0.81}, "charges_of_unlike_sites_e": {"Pt1": -0.62, "Pt2": -0.42, "Pt3": -0.55}, "mean_basin_volumes_Å3": {"Hf": 11.3, "Pt": 18.6, "Ge": 11.1}}, "structure": {"cell": {"a": 4.022, "c": 20.251}, "sites": [["Hf", "2a", 0, 0, 0], ["Pt", "2b", 0, 0, 0.5], ["Pt", "4d", 0, 0.5, 0.25], ["Pt", "8g", 0, 0.5, 0.0984], ["Ge", "4e", 0, 0, 0.3256]], "relaxed_in": "r²SCAN", "starting_structure": "a guess, made by putting other elements into another crystal's structure, and relaxing or resizing it with learned potentials"}, "ground_state": {"method": "r²SCAN", "program": "our DFT code", "energy_above_hull_meV_per_atom": 17, "magnetic_order": "none"}, "run_times": {"this_property": ["Our DFT code, r²SCAN single point with Bader charges (10 atoms, 576 k-points): 37 s on 4 vCPUs (AMD EPYC)."]}}